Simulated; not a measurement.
{"formula": "CoPt3Ge4", "space_group": "Pm", "property": "plasma frequency and Fermi velocity", "method": {"name": "r²SCAN", "program": "The DFT code and BoltzTraP2 26.3.1", "known_error": "In our tests on 28 metals, its plasma frequencies missed the measured ones by 13% in the median and were mostly too high, most of all in the magnets Fe and FeSn, at 1.7 and 2.6 times the measured."}, "notes": ["BoltzTraP2 interpolated the bands from 1729 irreducible k-points. The sums over the Fermi surface are at 300 K, without spin–orbit coupling. The plasma frequency is Drude's, unscreened. All electrons are taken to have one mean free path λ, which isn't calculated. Correlations that make electrons heavier are left out.", "These are the figures of the magnetic order that is given, and can change much with that order.", "The remaining notes are on the crystal's structure and ground state.", "r²SCAN can give a metal moments that are too large, or that the real one lacks, and can choose the wrong order."], "values": {"plasma_frequency_eV": 3.26, "rms_fermi_velocity_1e5_m_per_s": 5.28, "resistivity_times_mean_free_path_1e-16_ohm_m2": 26.5, "lowest_plasma_frequency_eV": 2.95, "highest_plasma_frequency_eV": 3.56, "resistivity_times_mean_free_path_along_best_axis_1e-16_ohm_m2": 25.2, "resistivity_times_mean_free_path_along_worst_axis_1e-16_ohm_m2": 29.4}, "structure": {"cell": {"a": 5.558, "b": 3.651, "c": 6.143, "beta": 90.07}, "sites": [["Co", "1a", 0, 0, 0], ["Pt", "1a", 0.4971, 0, 0.0944], ["Pt", "1b", -0.0006, 0.5, 0.6107], ["Pt", "1b", 0.4961, 0.5, 0.4895], ["Ge", "1a", 0.3053, 0, 0.72], ["Ge", "1a", 0.8231, 0, 0.3712], ["Ge", "1b", 0.1762, 0.5, 0.2001], ["Ge", "1b", 0.7061, 0.5, 0.8968]], "relaxed_in": "r²SCAN", "starting_structure": "a guess, made by putting other elements into another crystal's structure, and relaxing or resizing it with learned potentials"}, "ground_state": {"method": "r²SCAN", "program": "dft", "energy_above_hull_meV_per_atom": 0, "magnetic_order": "antiferromagnetic"}, "notes_on_the_results": {"notes": ["The plasma frequency is 3.56 eV along b, 3.25 at 10° from a and 2.95 at 10° from the normal to the ab plane, with a root mean square of 3.26. On their own k-mesh, these sums have 0.23 states per eV and atom at the Fermi level.", "The resistivity times λ is 25.2 × 10⁻¹⁶ Ω m² at 9° from a, 25.3 along b and 29.4 at 9° from the normal to the ab plane, with a harmonic mean of 26.5."]}, "run_times": {"this_property": ["r²SCAN single point with band energies, 11 runs (16 atoms, 360 k-points, spin-polarised): from 71 s (bands at 93 k-points) to 3.1 min (bands at 320 k-points) on 16 vCPUs (AMD EPYC), summing to 27 min.", "BoltzTraP2, band interpolation and Boltzmann transport, 4 runs (16 atoms, 12 bands): from 7 s (93 irreducible k-points) to 25 s (1,729 irreducible k-points) on 4 vCPUs (AMD EPYC), summing to 50 s.", "Together these used 7.2 vCPU-hours."]}}